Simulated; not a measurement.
{"material": "Fdd2 Ba₃P₄(010) on P-3m1 SrZn₂P₂(10-11)", "family": "junctions of semiconductors and insulators", "design": {"substrate": "SrZn2P2", "film": "Ba3P4", "fit": 1}, "method": "One abrupt interface between two stoichiometric slabs in vacuum, at 0 K, with the film strained to the substrate. Indices are on the axes of each space group's standard setting. Each crystal was relaxed beforehand in r²SCAN+rVV10 in VASP. The learned potential PET-MAD ranked its faces and endings, and with D3 chose the arrangement, and but for magnetic metals and some other magnets set the film's thinning and inner displacements and each slab's far face, which DFT holds as they are. r²SCAN+rVV10 in our DFT code (PAW, 480 eV, dipole correction) relaxed up to 6 Å on each side of the interface, and the same atoms of each slab alone, for up to three pairs of endings. The values are those of the pair with the highest work of separation less the cost of its two cuts, which is the potential's less what the bare slabs gain in DFT. Band edges are those of the unstrained bulk crystals in HSE06, plus any spin–orbit shift from r²SCAN in VASP, lined up by the atoms' potentials in each slab's middle, and followed to the interface along any field there.", "check_against_measurements": {"summary": "The valence offsets were compared with published measurements on 103 pairs, whatever face was measured, and the conduction offsets on 40, many of them derived from measured gaps. They were 0.91 and 0.93 eV off (root mean square). Half of the valence offsets were within 0.38 eV, but 19 missed by over 1 eV, and the worst by 3.9 eV. Sorted afterwards, those with a face that is said to be made neutral by a partly filled plane, or with a warning of a field, did no better than predicting no change, and those with a gap of over 6 eV were about 1.2 eV off. The work and the dipole are unchecked. About a fifth of the library was added after this comparison: most of its magnets, ordered alloys and semimetals, every crystal of over 24 atoms, and those with Pr, Nd or a noble gas.", "properties": {"valence offset": {"bar": "missed, with a mean error in a change of 0.92 eV, against a bar of 0.35 and 1.76 for predicting no change", "least_change_taken_as_resolved": "0.95 eV"}, "conduction offset": {"bar": "missed, with a mean error in a change of 0.70 eV, against a bar of 0.35 and 1.42 for predicting no change", "least_change_taken_as_resolved": "0.95 eV"}}}, "known_limit": "Our DFT code often warns that a k-mesh, which is shifted off Γ, lacks the crystal's symmetry. For 107 bulk crystals with that warning, the HSE06 gaps were within 0.1 eV of VASP's. Its effect on the slabs is untested.", "warnings": ["Nothing tests how far the two crystals would react in time, or whether this interface could be grown. Other faces, endings or oxygen contents can give very different values."], "caution": "Some of these results are doubtful; see the notes after them.", "substrate": {"formula": "SrZn2P2", "space_group": "P-3m1", "lattice_lengths_A": [4.068, 4.068, 7.079], "face": "(10-11)", "cells_in_the_ending": 1, "outer_planes_before_relaxing": "Zn, SrP at 0.8 Å, P at 1.1 Å, Zn at 1.9 Å", "on_the_relaxed_bare_face": "each element's outermost atom lies at a depth of 0.0 Å for Zn, 0.1 Å for P and 0.3 Å for Sr", "hse06_gap_eV": 1.45, "r2scan_rvv10_gap_without_spin_orbit_coupling_eV": 1.05, "spin_orbit_coupling_included": true, "bare_ionisation_energy_eV": 3.99, "bare_electron_affinity_eV": 2.54}, "film": {"formula": "Ba3P4", "space_group": "Fdd2", "lattice_lengths_A": [14.824, 18.217, 6.184], "face": "(010)", "cells_in_the_ending": 1, "outer_planes_before_relaxing": "BaP, BaP₂ at 1.5 Å, BaP at 2.9 Å", "on_the_relaxed_bare_face": "each element's outermost atom lies at a depth of 0.0 Å for Ba and 0.0 Å for P", "note": "The lattice lengths are the unstrained crystal's, and the bare levels the strained film's.", "hse06_gap_eV": 1.07, "r2scan_rvv10_gap_without_spin_orbit_coupling_eV": 0.64, "spin_orbit_coupling_included": true, "bare_ionisation_energy_eV": 3.53, "bare_electron_affinity_eV": 2.46}, "fit": "2 cells of Ba₃P₄(010) on 3 of SrZn₂P₂(10-11), with [101] along [2-1-1-3], in 96.5 Å² and 175 atoms; the film is strained by +4.2% and +1.1% in the plane and −2.1% along its normal", "values": {"valence_offset_eV": -0.27, "conduction_offset_eV": -0.64, "work_of_separation_J_per_m2": 0.65, "shortest_distance_across_A": 2.33, "interface_dipole_eV": -0.72, "alignment": "staggered (type II), with the lower conduction edge in Ba₃P₄ and the higher valence edge in SrZn₂P₂"}, "standard_errors": {}, "definitions": {"valence_offset_eV": "The film's valence edge less the substrate's.", "conduction_offset_eV": "The film's conduction edge less the substrate's.", "work_of_separation_J_per_m2": "The energy to part the interface into two relaxed slabs, with the film still strained.", "shortest_distance_across_A": "The shortest distance between an atom of the substrate and one of the film.", "interface_dipole_eV": "How far joining raises the film's levels against the substrate's, from where a common vacuum level puts them."}, "search": ["the learned potential PET-MAD, with D3's dispersion, relaxed 32 placings, and has a work of separation of 0.67 J/m² for this one", "SrZn₂P₂ ends, before relaxing and in one cell of its face, in Zn, SrP at 0.8 Å, P at 1.1 Å, Zn at 1.9 Å", "Ba₃P₄ ends, before relaxing and in one cell of its face, in BaP, BaP₂ at 1.5 Å, BaP at 2.9 Å"], "other_endings": [], "bonding": "shortest distance across 2.33 Å (P–Zn, the film's atom first); contacts within 1.17 times their covalent radii and 0.7 Å of both atoms' shortest: P–Zn 1.0 per nm² at 2.33 Å, Ba–Zn 1.0 per nm² at 3.14 Å, P–Sr 3.1 per nm² at 3.16–3.43 Å, Ba–P 3.1 per nm² at 3.32–3.50 Å, Ba–Sr 2.1 per nm² at 3.62–3.82 Å", "structure": {"cell_A": [[2.034, 7.907, 0.0], [-12.204, 0.0, 0.0], [0.0, 0.0, 56.0]], "symbols": "Zn P Sr P Zn Zn P Sr P Zn Zn P Sr P Zn Zn P Sr P Zn Zn P Sr P Zn Zn P Sr P Zn Zn P Sr P Zn Zn P Sr P Zn Zn P Sr P Zn Zn P Sr P Zn Zn P Sr P Zn Zn P Sr P Zn Zn P Sr P Zn Zn P Sr P Zn Zn P Sr P Zn Zn P Sr P Zn Zn P Sr P Zn Zn P Sr P Zn Zn P Sr P Zn Zn P Sr P Zn Zn P Sr P Zn Ba P P Ba P P Ba Ba P P Ba P P Ba Ba P P Ba P P Ba Ba P P Ba P P Ba Ba P P Ba P P Ba Ba P P Ba P P Ba Ba P P Ba P P Ba Ba P P Ba P P Ba Ba P P Ba P P Ba Ba P P Ba P P Ba", "substrate_atoms": 105, "positions_from_the_learned_potential_A": [[-8.14, 2.96, 6.68], [-6.1, 4.12, 6.86], [-8.14, 6.36, 7.01], [-8.14, 0.69, 7.23], [-6.1, 1.74, 8.11], [-6.1, 4.53, 9.29], [-8.14, 5.69, 10.02], [-8.14, 0.04, 10.24], [-6.1, 2.31, 10.45], [-8.14, 3.45, 11.15], [-8.14, 6.15, 12.44], [-6.1, 7.27, 13.19], [-6.1, 1.63, 13.37], [-8.14, 3.9, 13.55], [-6.1, 5.02, 14.31], [-6.1, 7.72, 15.59], [-6.1, 0.93, 16.34], [-8.14, 3.2, 16.53], [-6.1, 5.47, 16.71], [-8.14, 6.59, 17.46], [-6.1, 1.38, 18.74], [-8.14, 2.5, 19.5], [-6.1, 4.77, 19.68], [-8.14, 7.04, 19.86], [-8.14, 0.25, 20.62], [-8.12, 2.91, 21.9], [-6.06, 4.07, 22.6], [-8.1, 6.33, 22.8], [-8.15, 0.69, 23.04], [-6.12, 1.82, 23.68], [-5.98, 4.61, 24.97], [-8.09, 5.58, 25.7], [-6.26, 7.79, 26.81], [-6.19, 2.19, 26.07], [-8.21, 3.22, 25.58], [-4.07, 2.96, 6.68], [-2.03, 4.12, 6.86], [-4.07, 6.36, 7.01], [-4.07, 0.69, 7.23], [-2.04, 1.74, 8.11], [-2.03, 4.53, 9.29], [-4.07, 5.69, 10.02], [-4.07, 0.04, 10.24], [-2.04, 2.31, 10.45], [-4.07, 3.45, 11.15], [-4.07, 6.15, 12.44], [-2.03, 7.27, 13.19], [-2.03, 1.63, 13.37], [-4.07, 3.9, 13.55], [-2.03, 5.02, 14.31], [-2.03, 7.72, 15.59], [-2.03, 0.93, 16.34], [-4.07, 3.2, 16.53], [-2.03, 5.47, 16.71], [-4.07, 6.59, 17.46], [-2.03, 1.38, 18.74], [-4.07, 2.5, 19.5], [-2.03, 4.77, 19.68], [-4.07, 7.04, 19.86], [-4.07, 0.25, 20.62], [-4.05, 2.95, 21.88], [-2.05, 4.09, 22.66], [-4.1, 6.36, 22.87], [-4.06, 0.69, 22.99], [-2.0, 1.82, 23.73], [-2.1, 4.6, 25.05], [-4.08, 5.65, 26.04], [-4.17, 0.12, 25.86], [-1.99, 2.17, 26.11], [-4.03, 3.35, 26.78], [-0.0, 2.96, 6.68], [-10.17, 4.12, 6.86], [-0.0, 6.36, 7.01], [-0.0, 0.69, 7.23], [-10.17, 1.74, 8.11], [-10.17, 4.53, 9.29], [-0.0, 5.69, 10.02], [-0.0, 0.04, 10.24], [-10.17, 2.31, 10.45], [0.0, 3.45, 11.15], [-0.0, 6.15, 12.44], [-10.17, 7.27, 13.19], [-10.17, 1.63, 13.37], [-0.0, 3.9, 13.55], [-10.17, 5.02, 14.31], [-10.17, 7.72, 15.59], [-10.17, 0.93, 16.34], [0.0, 3.2, 16.53], [-10.17, 5.47, 16.71], [0.0, 6.59, 17.46], [-10.17, 1.38, 18.74], [0.0, 2.5, 19.5], [-10.17, 4.77, 19.68], [-0.0, 7.04, 19.86], [0.0, 0.25, 20.62], [-0.01, 2.93, 21.9], [-10.19, 4.05, 22.65], [-0.01, 6.33, 22.82], [0.01, 0.67, 23.0], [-10.18, 1.8, 23.76], [-10.26, 4.71, 24.97], [-0.06, 5.72, 25.91], [-10.07, 7.87, 25.97], [-10.2, 2.26, 26.33], [-0.04, 3.42, 26.41], [-10.3, 5.32, 49.3], [-1.32, 6.36, 49.32], [-1.0, 4.59, 48.01], [-11.17, 1.71, 47.79], [-7.48, 6.72, 48.05], [-9.27, 6.67, 46.64], [-0.46, 7.67, 46.51], [-1.58, 3.69, 44.93], [-10.27, 2.75, 44.89], [-1.38, 6.71, 43.55], [-10.31, 5.6, 43.49], [-7.1, 4.59, 43.41], [-7.54, 6.32, 42.08], [-11.35, 1.55, 42.06], [-0.67, 7.48, 40.43], [1.11, 4.34, 40.42], [-10.65, 2.61, 39.08], [-6.75, 7.58, 39.02], [0.16, 0.78, 38.94], [-6.73, 4.72, 37.62], [-10.19, 5.67, 37.61], [-4.09, 5.67, 35.97], [-0.63, 4.71, 35.96], [1.17, 4.73, 34.63], [-0.65, 7.58, 34.56], [-9.64, 6.56, 34.49], [0.09, 0.36, 33.12], [-6.78, 7.51, 33.06], [-10.33, 5.44, 31.56], [-1.51, 6.24, 31.53], [-1.03, 4.52, 30.12], [-11.28, 1.75, 29.98], [-7.42, 6.8, 29.87], [-9.38, 6.79, 28.84], [-0.28, 7.51, 28.92], [-5.21, 1.36, 49.3], [-8.43, 2.41, 49.32], [-8.12, 0.63, 48.01], [-4.05, 5.66, 47.79], [-2.4, 2.76, 48.05], [-4.19, 2.72, 46.64], [-7.58, 3.72, 46.51], [-6.67, 7.64, 44.93], [-3.15, 6.7, 44.89], [-8.49, 2.76, 43.55], [-5.23, 1.64, 43.49], [-2.01, 0.63, 43.41], [-2.46, 2.37, 42.08], [-4.23, 5.51, 42.06], [-7.79, 3.53, 40.43], [-6.01, 0.39, 40.42], [-3.53, 6.56, 39.08], [-1.66, 3.62, 39.02], [-4.93, 4.73, 38.94], [-1.64, 0.76, 37.62], [-5.11, 1.71, 37.61], [-11.21, 1.71, 35.97], [-7.74, 0.76, 35.96], [-5.95, 0.78, 34.63], [-7.77, 3.62, 34.56], [-4.55, 2.61, 34.49], [-5.01, 4.32, 33.14], [-1.7, 3.48, 33.17], [-5.3, 1.44, 31.58], [-8.51, 2.39, 31.37], [-8.09, 0.69, 29.94], [-4.19, 5.43, 30.05], [-2.36, 2.69, 30.14], [-4.22, 2.49, 28.92], [-7.62, 3.81, 28.57]], "relaxed_positions_A": [[-8.14, 2.96, 6.68], [-6.1, 4.12, 6.86], [-8.14, 6.36, 7.01], [-8.14, 0.69, 7.23], [-6.1, 1.74, 8.11], [-6.1, 4.53, 9.29], [-8.14, 5.69, 10.02], [-8.14, 0.04, 10.24], [-6.1, 2.31, 10.45], [-8.14, 3.45, 11.15], [-8.14, 6.15, 12.44], [-6.1, 7.27, 13.19], [-6.1, 1.63, 13.37], [-8.14, 3.9, 13.55], [-6.1, 5.02, 14.31], [-6.1, 7.72, 15.59], [-6.1, 0.93, 16.34], [-8.14, 3.2, 16.53], [-6.1, 5.47, 16.71], [-8.14, 6.59, 17.46], [-6.1, 1.38, 18.74], [-8.14, 2.5, 19.5], [-6.1, 4.77, 19.68], [-8.14, 7.04, 19.86], [-8.14, 0.25, 20.62], [-8.13, 2.92, 21.9], [-6.06, 4.08, 22.61], [-8.1, 6.35, 22.82], [-8.15, 0.7, 23.03], [-6.12, 1.81, 23.68], [-5.99, 4.61, 24.98], [-8.09, 5.58, 25.73], [-6.25, 7.79, 26.83], [-6.19, 2.19, 26.06], [-8.21, 3.22, 25.59], [-4.07, 2.96, 6.68], [-2.03, 4.12, 6.86], [-4.07, 6.36, 7.01], [-4.07, 0.69, 7.23], [-2.04, 1.74, 8.11], [-2.03, 4.53, 9.29], [-4.07, 5.69, 10.02], [-4.07, 0.04, 10.24], [-2.04, 2.31, 10.45], [-4.07, 3.45, 11.15], [-4.07, 6.15, 12.44], [-2.03, 7.27, 13.19], [-2.03, 1.63, 13.37], [-4.07, 3.9, 13.55], [-2.03, 5.02, 14.31], [-2.03, 7.72, 15.59], [-2.03, 0.93, 16.34], [-4.07, 3.2, 16.53], [-2.03, 5.47, 16.71], [-4.07, 6.59, 17.46], [-2.03, 1.38, 18.74], [-4.07, 2.5, 19.5], [-2.03, 4.77, 19.68], [-4.07, 7.04, 19.86], [-4.07, 0.25, 20.62], [-4.06, 2.96, 21.88], [-2.05, 4.08, 22.67], [-4.1, 6.37, 22.88], [-4.06, 0.7, 22.98], [-2.0, 1.82, 23.75], [-2.12, 4.61, 25.05], [-4.09, 5.66, 26.03], [-4.18, 0.12, 25.86], [-1.99, 2.17, 26.12], [-4.03, 3.35, 26.77], [-0.0, 2.96, 6.68], [-10.17, 4.12, 6.86], [-0.0, 6.36, 7.01], [-0.0, 0.69, 7.23], [-10.17, 1.74, 8.11], [-10.17, 4.53, 9.29], [-0.0, 5.69, 10.02], [-0.0, 0.04, 10.24], [-10.17, 2.31, 10.45], [0.0, 3.45, 11.15], [0.0, 6.15, 12.44], [-10.17, 7.27, 13.19], [-10.17, 1.63, 13.37], [0.0, 3.9, 13.55], [-10.17, 5.02, 14.31], [-10.17, 7.72, 15.59], [-10.17, 0.93, 16.34], [0.0, 3.2, 16.53], [-10.17, 5.47, 16.71], [0.0, 6.59, 17.46], [-10.17, 1.38, 18.74], [0.0, 2.5, 19.5], [-10.17, 4.77, 19.68], [0.0, 7.04, 19.86], [0.0, 0.25, 20.62], [-0.01, 2.94, 21.9], [-10.19, 4.06, 22.66], [-0.02, 6.35, 22.82], [0.01, 0.68, 23.0], [-10.18, 1.79, 23.77], [-10.25, 4.72, 24.98], [-0.06, 5.72, 25.89], [-10.08, 7.88, 25.98], [-10.2, 2.24, 26.3], [-0.04, 3.41, 26.37], [-10.31, 5.31, 49.32], [-1.32, 6.36, 49.34], [-1.01, 4.58, 48.03], [-11.18, 1.71, 47.81], [-7.49, 6.71, 48.08], [-9.28, 6.67, 46.67], [-0.47, 7.67, 46.54], [-1.59, 3.69, 44.96], [-10.28, 2.75, 44.92], [-1.38, 6.71, 43.58], [-10.32, 5.6, 43.51], [-7.1, 4.59, 43.44], [-7.55, 6.32, 42.11], [-11.36, 1.55, 42.09], [-0.68, 7.48, 40.46], [1.1, 4.34, 40.44], [-10.66, 2.61, 39.11], [-6.75, 7.57, 39.04], [0.15, 0.77, 38.97], [-6.73, 4.71, 37.65], [-10.2, 5.66, 37.63], [-4.1, 5.67, 35.99], [-0.63, 4.71, 35.98], [1.16, 4.73, 34.65], [-0.66, 7.57, 34.59], [-9.64, 6.56, 34.52], [0.09, 0.38, 33.16], [-6.79, 7.53, 33.07], [-10.31, 5.46, 31.58], [-1.46, 6.24, 31.55], [-1.02, 4.49, 30.17], [-11.29, 1.73, 30.06], [-7.43, 6.78, 29.89], [-9.4, 6.81, 28.87], [-0.28, 7.47, 28.92], [-5.22, 1.36, 49.32], [-8.44, 2.4, 49.34], [-8.13, 0.63, 48.03], [-4.06, 5.66, 47.81], [-2.4, 2.76, 48.08], [-4.19, 2.72, 46.67], [-7.58, 3.72, 46.54], [-6.67, 7.64, 44.96], [-3.16, 6.7, 44.92], [-8.5, 2.75, 43.58], [-5.23, 1.64, 43.51], [-2.02, 0.63, 43.44], [-2.47, 2.37, 42.11], [-4.24, 5.51, 42.09], [-7.8, 3.53, 40.46], [-6.02, 0.39, 40.44], [-3.54, 6.56, 39.11], [-1.67, 3.62, 39.04], [-4.93, 4.73, 38.97], [-1.65, 0.76, 37.65], [-5.12, 1.71, 37.63], [-11.22, 1.71, 35.99], [-7.75, 0.76, 35.98], [-5.96, 0.78, 34.65], [-7.78, 3.62, 34.59], [-4.56, 2.61, 34.52], [-5.02, 4.33, 33.17], [-1.7, 3.5, 33.2], [-5.28, 1.47, 31.6], [-8.49, 2.39, 31.39], [-8.08, 0.68, 29.98], [-4.17, 5.43, 30.11], [-2.38, 2.66, 30.18], [-4.23, 2.52, 28.94], [-7.58, 3.8, 28.61]], "largest_force_eV_per_A": 0.037}, "notes_on_the_results": {"warnings": ["The joined cell has rearranged, moving an atom of Zn in SrZn₂P₂ by 1.3 Å, and another search could end elsewhere."]}, "run_times": ["structure search with the learned potential PET-MAD and D3 (175 atoms): 294 s on 16 vCPUs (AMD EPYC).", "r²SCAN+rVV10 potentials and edges of a bulk crystal in our DFT code, 2 runs (5 to 14 atoms): 5 to 18 s each on 16 vCPUs (AMD EPYC, Intel Xeon).", "HSE06 band edges of a bulk crystal in our DFT code, 2 runs (5 to 14 atoms): 10 to 19 s each on 16 vCPUs (AMD EPYC, Intel Xeon).", "r²SCAN+rVV10 relaxation of a slab in our DFT code, 3 runs (70 to 175 atoms): 77 to 325 s each on 16 vCPUs (AMD EPYC).", "r²SCAN+rVV10 single point of a slab in our DFT code, 3 runs (70 to 175 atoms): 48 to 322 s each on 16 vCPUs (AMD EPYC)."]}